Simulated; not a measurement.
{"material": "Ia-3 Pr₂O₃(100) on R-3 La₄Ti₃O₁₂(10-14)", "family": "junctions of semiconductors and insulators", "design": {"substrate": "La4Ti3O12", "film": "Pr2O3 Ia-3", "fit": 1}, "method": "One abrupt interface between two stoichiometric slabs in vacuum, at 0 K, with the film strained to the substrate. Indices are on the axes of each space group's standard setting. Each crystal was relaxed beforehand in r²SCAN+rVV10 in VASP. The learned potential PET-MAD ranked its faces and endings, and with D3 chose the arrangement, and but for magnetic metals and some other magnets set the film's thinning and inner displacements and each slab's far face, which DFT holds as they are. r²SCAN+rVV10 in our DFT code (PAW, 480 eV, dipole correction) relaxed up to 6 Å on each side of the interface, and the same atoms of each slab alone, for up to three pairs of endings. The values are those of the pair with the highest work of separation less the cost of its two cuts, which is the potential's less what the bare slabs gain in DFT. Band edges are those of the unstrained bulk crystals in HSE06, plus any spin–orbit shift from r²SCAN in VASP, lined up by the atoms' potentials in each slab's middle, and followed to the interface along any field there.", "check_against_measurements": {"summary": "The valence offsets were compared with published measurements on 103 pairs, whatever face was measured, and the conduction offsets on 40, many of them derived from measured gaps. They were 0.91 and 0.93 eV off (root mean square). Half of the valence offsets were within 0.38 eV, but 19 missed by over 1 eV, and the worst by 3.9 eV. Sorted afterwards, those with a face that is said to be made neutral by a partly filled plane, or with a warning of a field, did no better than predicting no change, and those with a gap of over 6 eV were about 1.2 eV off. The work and the dipole are unchecked. About a fifth of the library was added after this comparison: most of its magnets, ordered alloys and semimetals, every crystal of over 24 atoms, and those with Pr, Nd or a noble gas.", "properties": {"valence offset": {"bar": "missed, with a mean error in a change of 0.92 eV, against a bar of 0.35 and 1.76 for predicting no change", "least_change_taken_as_resolved": "0.95 eV"}, "conduction offset": {"bar": "missed, with a mean error in a change of 0.70 eV, against a bar of 0.35 and 1.42 for predicting no change", "least_change_taken_as_resolved": "0.95 eV"}}}, "known_limit": "Our DFT code often warns that a k-mesh, which is shifted off Γ, lacks the crystal's symmetry. For 107 bulk crystals with that warning, the HSE06 gaps were within 0.1 eV of VASP's. Its effect on the slabs is untested.", "warnings": ["The 4f electrons of Pr are held in the core, as for a trivalent atom, by pslibrary's PAW files with an added f projector that was set by agreement with VASP.", "Only those faces of Pr₂O₃ that have small cells were tried, so it may have one of lower energy.", "In real Pr₂O₃, 4f levels can lie inside this gap, which may then be narrower by over 1 eV, with a higher valence edge, and neither code has them.", "Nothing tests how far the two crystals would react in time, or whether this interface could be grown. Other faces, endings or oxygen contents can give very different values."], "caution": "Some of these results are doubtful; see the notes after them.", "substrate": {"formula": "La4Ti3O12", "space_group": "R-3", "lattice_lengths_A": [5.55, 5.55, 26.082], "face": "(10-14)", "cells_in_the_ending": 1, "outer_planes_before_relaxing": "LaO, O at 0.6 Å, TiO at 1.0 Å, LaO at 1.5 Å (the cut goes through a plane of La₂O₃, and leaves it partly filled, with LaO)", "on_the_relaxed_bare_face": "each element's outermost atom lies at a depth of 0.0 Å for O, 0.6 Å for La and 1.4 Å for Ti", "hse06_gap_eV": 4.5, "r2scan_rvv10_gap_without_spin_orbit_coupling_eV": 3.38, "spin_orbit_coupling_included": true, "bare_ionisation_energy_eV": 6.18, "bare_electron_affinity_eV": 1.69}, "film": {"formula": "Pr2O3", "space_group": "Ia-3", "lattice_lengths_A": [11.216, 11.216, 11.216], "face": "(100)", "cells_in_the_ending": 1, "outer_planes_before_relaxing": "O, Pr₂ at 1.4 Å, Pr₂ at 1.7 Å, O₇ at 2.7 Å (the cut goes through a plane of O₈, and leaves it partly filled, with O)", "on_the_relaxed_bare_face": "each element's outermost atom lies at a depth of 0.0 Å for O and 1.3 Å for Pr", "note": "The lattice lengths are the unstrained crystal's, and the bare levels the strained film's.", "hse06_gap_eV": 5.04, "r2scan_rvv10_gap_without_spin_orbit_coupling_eV": 4.01, "spin_orbit_coupling_included": true, "bare_ionisation_energy_eV": 5.14, "bare_electron_affinity_eV": 0.1}, "fit": "1 cell of Pr₂O₃(100) on 2 of La₄Ti₃O₁₂(10-14), with [010] along [20-2-1], in 119.9 Å² and 350 atoms; the film is strained by −1.0% and −3.7% in the plane and +3.0% along its normal", "values": {"valence_offset_eV": 0.25, "conduction_offset_eV": 0.8, "work_of_separation_J_per_m2": 1.95, "shortest_distance_across_A": 1.79, "interface_dipole_eV": -0.79, "alignment": "staggered (type II), with the lower conduction edge in La₄Ti₃O₁₂ and the higher valence edge in Pr₂O₃"}, "standard_errors": {"work_of_separation_J_per_m2": 0.09, "valence_offset_eV": 0.06, "conduction_offset_eV": 0.06, "interface_dipole_eV": 0.83, "shortest_distance_across_A": 0.03}, "definitions": {"valence_offset_eV": "The film's valence edge less the substrate's.", "conduction_offset_eV": "The film's conduction edge less the substrate's.", "work_of_separation_J_per_m2": "The energy to part the interface into two relaxed slabs, with the film still strained.", "shortest_distance_across_A": "The shortest distance between an atom of the substrate and one of the film.", "interface_dipole_eV": "How far joining raises the film's levels against the substrate's, from where a common vacuum level puts them.", "standard_errors": "Rough allowances for tied endings, a field in a slab, charge in r²SCAN's bands or a semimetal's gap on the k-mesh. They aren't statistical, and leave out the method's own error."}, "search": ["the learned potential PET-MAD, with D3's dispersion, relaxed 128 placings of 6 pairs of endings, and has a work of separation of 1.90 J/m² for this one", "La₄Ti₃O₁₂ ends, before relaxing and in one cell of its face, in LaO, O at 0.6 Å, TiO at 1.0 Å, LaO at 1.5 Å (the cut goes through a plane of La₂O₃, and leaves it partly filled, with LaO)", "Pr₂O₃ ends, before relaxing and in one cell of its face, in O, Pr₂ at 1.4 Å, Pr₂ at 1.7 Å, O₇ at 2.7 Å (the cut goes through a plane of O₈, and leaves it partly filled, with O)", "the potential has no spin, and was given La in place of Pr"], "other_endings": ["in the same DFT with Pr₂O₃ ending in Pr₂, Pr₂ at 0.3 Å, O₈ at 1.3 Å, O₄ at 1.7 Å (the cut goes through a plane of Pr₄, and leaves it partly filled, with Pr₂), which ranks 0.02 J/m² behind: valence offset +0.13 eV, conduction offset +0.68 eV, dipole −2.44 eV and work of separation 2.14 J/m², with a bare ionisation energy of 3.61 eV for Pr₂O₃ and O–Ti nearest across (its joined cell's furthest atom, of Pr, moved 2.68 Å; less sure, for states deep in a bare slab's gap, a rearranged joined cell, a rearranged bare slab and the start of a reaction or of mixing)", "in the same DFT with La₄Ti₃O₁₂ ending in O, LaO at 0.5 Å, TiO at 1.2 Å, LaO at 1.7 Å (the cut goes through a plane of La₂O₂, and leaves it partly filled, with LaO), which ranks 0.16 J/m² behind: valence offset +0.32 eV, conduction offset +0.87 eV, dipole −1.41 eV and work of separation 1.77 J/m², with a bare ionisation energy of 6.87 eV for La₄Ti₃O₁₂ and O–Ti nearest across (its joined cell's furthest atom, of La, moved 3.39 Å; less sure, for states deep in a bare slab's gap, a rearranged joined cell and a rearranged bare slab)", "another pair of endings ties with the first, in this ranking or in the potential's alone, so its values could have come first"], "bonding": "shortest distance across 1.79 Å (O–Ti, the film's atom first); contacts within 1.17 times their covalent radii and 0.7 Å of both atoms' shortest: O–Ti 0.8 per nm² at 1.79 Å, O–La 5.8 per nm² at 2.24–2.70 Å, Pr–O 12.5 per nm² at 2.33–2.92 Å", "structure": {"cell_A": [[0.0, 10.8, 0.0], [-11.099, 0.0, 0.0], [0.0, 0.0, 57.6]], "symbols": "La O O Ti O O La O O Ti O O La O O Ti O La O O La O Ti O O La O O Ti O O La O O Ti O La O O La O Ti O O La O O Ti O O La O O Ti O La O O La O Ti O O La O O Ti O O La O O Ti O La O O La O Ti O O La O O Ti O O La O O Ti O O La La O O Ti O O La O O Ti O O La O O Ti O La O O La O Ti O O La O O Ti O O La O O Ti O La O O La O Ti O O La O O Ti O O La O O Ti O La O O La O Ti O O La O O Ti O O La O O Ti O La O O La O Ti O O La O O Ti O O La O O Ti O O La O Pr Pr Pr Pr O O O O O O O O O O O Pr Pr Pr Pr Pr Pr Pr Pr O O O O O O O O O O O O Pr Pr Pr Pr Pr Pr Pr Pr O O O O O O O O O O O O Pr Pr Pr Pr Pr Pr Pr Pr O O O O O O O O O O O O Pr Pr Pr Pr Pr Pr Pr Pr O O O O O O O O O O O O Pr Pr Pr Pr Pr Pr Pr Pr O O O O O O O O O O O O Pr Pr Pr Pr Pr Pr Pr Pr O O O O O O O O O O O O Pr Pr Pr Pr Pr Pr Pr Pr O O O O O O O O O O O Pr Pr Pr Pr O", "substrate_atoms": 190, "positions_from_the_learned_potential_A": [[-5.9, 3.06, 7.09], [-0.43, 5.25, 6.59], [-1.14, 0.73, 7.62], [-0.16, 6.6, 7.78], [-3.97, 10.66, 7.91], [-5.82, 8.52, 7.74], [-2.94, 8.47, 8.45], [-4.16, 6.42, 8.65], [-4.36, 3.18, 8.62], [-5.63, 10.43, 8.62], [-1.38, 6.46, 9.09], [-1.45, 3.35, 9.04], [-2.8, 1.23, 9.47], [-11.06, 1.12, 9.92], [-1.69, 9.8, 9.85], [-5.47, 3.11, 10.2], [-4.44, 9.56, 10.3], [-2.78, 5.04, 10.43], [-3.0, 7.53, 10.81], [-5.2, 4.85, 10.83], [-5.54, 7.34, 11.02], [-3.81, 2.7, 11.2], [-2.81, 9.2, 11.54], [-1.14, 2.78, 11.71], [-2.56, 0.45, 12.0], [-5.55, 0.2, 12.14], [-1.17, 8.87, 12.46], [-1.54, 6.05, 12.51], [-2.77, 2.25, 12.74], [-4.01, 9.25, 12.98], [-4.38, 6.42, 13.02], [-0.0, 4.16, 13.32], [-3.1, 4.06, 13.39], [-4.32, 1.69, 13.8], [-2.77, 6.06, 13.91], [-1.55, 2.02, 14.25], [-5.55, 7.91, 14.54], [-0.37, 10.45, 14.61], [-2.41, 7.69, 14.74], [-2.77, 10.23, 14.82], [-1.23, 5.33, 15.1], [-0.0, 1.28, 15.44], [-4.0, 5.66, 15.55], [-5.23, 3.28, 15.96], [-2.77, 3.18, 16.03], [-3.95, 0.92, 16.33], [-4.31, 8.9, 16.38], [-5.55, 5.1, 16.61], [-1.24, 1.3, 16.84], [-1.6, 9.27, 16.89], [-2.77, 7.01, 17.19], [-0.32, 6.92, 17.26], [-1.55, 4.54, 17.67], [-5.55, 8.91, 17.78], [-4.32, 4.87, 18.12], [-2.77, 10.76, 18.41], [-3.14, 2.5, 18.48], [-5.18, 10.54, 18.61], [-5.55, 2.28, 18.69], [-4.0, 8.18, 18.97], [-2.77, 4.13, 19.31], [-1.23, 8.51, 19.42], [-2.45, 6.13, 19.83], [-5.55, 6.04, 19.9], [-1.17, 3.77, 20.2], [-1.54, 0.95, 20.25], [-2.77, 7.95, 20.48], [-4.0, 4.22, 20.75], [-4.36, 1.36, 20.68], [-0.04, 9.93, 21.04], [-3.06, 9.78, 21.14], [-4.29, 7.27, 21.6], [-2.81, 0.99, 21.61], [-1.6, 7.64, 21.97], [-5.5, 2.81, 22.32], [-0.39, 5.36, 22.36], [-2.56, 2.68, 22.53], [-2.73, 5.19, 22.69], [-1.25, 0.48, 22.9], [-0.01, 6.99, 23.24], [-4.1, 0.61, 23.14], [-5.08, 8.96, 23.62], [-2.68, 8.84, 23.84], [-4.17, 6.41, 24.24], [-4.42, 3.73, 24.64], [-5.62, 0.05, 24.36], [-1.25, 6.88, 24.54], [-1.64, 4.06, 25.02], [-2.59, 1.61, 24.73], [-0.08, 1.75, 25.27], [-1.47, 10.26, 25.29], [-5.64, 5.11, 24.78], [-4.38, 0.12, 25.69], [-5.68, 5.58, 26.54], [-8.34, 5.94, 26.4], [-0.35, 3.06, 7.09], [-5.98, 5.25, 6.59], [-6.68, 0.73, 7.62], [-5.71, 6.6, 7.78], [-9.52, 10.66, 7.91], [-0.27, 8.52, 7.74], [-8.49, 8.47, 8.45], [-9.71, 6.42, 8.65], [-9.9, 3.18, 8.62], [-0.08, 10.43, 8.62], [-6.93, 6.46, 9.09], [-7.0, 3.35, 9.04], [-8.35, 1.23, 9.47], [-5.51, 1.12, 9.92], [-7.24, 9.8, 9.85], [-11.02, 3.11, 10.2], [-9.99, 9.56, 10.3], [-8.33, 5.04, 10.43], [-8.55, 7.53, 10.81], [-10.75, 4.85, 10.83], [-11.09, 7.34, 11.02], [-9.35, 2.7, 11.2], [-8.36, 9.2, 11.54], [-6.69, 2.78, 11.71], [-8.11, 0.45, 12.0], [-0.0, 0.2, 12.14], [-6.72, 8.87, 12.46], [-7.09, 6.05, 12.51], [-8.32, 2.25, 12.74], [-9.56, 9.25, 12.98], [-9.93, 6.42, 13.02], [-5.55, 4.16, 13.32], [-8.64, 4.06, 13.39], [-9.87, 1.69, 13.8], [-8.32, 6.06, 13.91], [-7.1, 2.02, 14.25], [-11.1, 7.91, 14.54], [-5.92, 10.45, 14.61], [-7.96, 7.69, 14.74], [-8.32, 10.23, 14.82], [-6.78, 5.33, 15.1], [-5.55, 1.28, 15.44], [-9.55, 5.66, 15.55], [-10.78, 3.28, 15.96], [-8.32, 3.18, 16.03], [-9.5, 0.92, 16.33], [-9.86, 8.9, 16.38], [-11.1, 5.1, 16.61], [-6.79, 1.3, 16.84], [-7.15, 9.27, 16.89], [-8.32, 7.01, 17.19], [-5.87, 6.92, 17.26], [-7.1, 4.54, 17.67], [-11.1, 8.91, 17.78], [-9.87, 4.87, 18.12], [-8.32, 10.76, 18.41], [-8.69, 2.5, 18.48], [-10.73, 10.54, 18.61], [-11.1, 2.28, 18.69], [-9.55, 8.18, 18.97], [-8.32, 4.13, 19.31], [-6.78, 8.51, 19.42], [-8.0, 6.13, 19.83], [-11.1, 6.04, 19.9], [-6.72, 3.77, 20.2], [-7.09, 0.95, 20.25], [-8.32, 7.95, 20.48], [-9.56, 4.15, 20.72], [-9.91, 1.3, 20.75], [-5.53, 9.93, 21.01], [-8.7, 9.72, 21.14], [-9.75, 7.26, 21.6], [-8.3, 0.96, 21.67], [-7.02, 7.7, 21.97], [-0.02, 2.83, 22.23], [-5.93, 5.25, 22.7], [-7.87, 2.58, 22.48], [-8.43, 5.17, 22.62], [-6.89, 10.79, 22.74], [-5.57, 7.24, 23.11], [-9.54, 0.61, 23.3], [-10.92, 9.02, 23.38], [-8.4, 8.97, 23.68], [-9.54, 6.76, 24.25], [-9.9, 3.75, 23.92], [-11.02, 10.71, 24.38], [-6.73, 7.05, 24.61], [-7.34, 4.34, 24.81], [-8.53, 2.27, 24.82], [-6.22, 1.75, 24.65], [-6.94, 9.88, 25.37], [-0.24, 3.44, 26.03], [-9.84, 9.97, 25.58], [-9.8, 4.13, 26.78], [-5.17, 8.27, 26.48], [-9.16, 3.7, 51.01], [-5.99, 8.2, 49.77], [-10.29, 2.23, 49.89], [-8.25, 5.07, 49.53], [-2.63, 10.63, 49.33], [-9.51, 6.72, 48.44], [-1.15, 1.45, 48.74], [-4.18, 8.91, 48.78], [-6.84, 3.67, 48.37], [-9.32, 0.99, 48.32], [-6.99, 9.37, 48.36], [-2.62, 5.22, 47.59], [-3.9, 1.06, 48.02], [-9.87, 3.84, 48.21], [-1.39, 9.33, 48.05], [-6.4, 6.55, 48.45], [-2.83, 7.67, 47.06], [-2.41, 2.7, 47.05], [-8.22, 2.55, 46.88], [-8.17, 7.78, 46.9], [-5.27, 4.79, 47.08], [-10.94, 10.8, 46.95], [-11.08, 5.56, 47.09], [-5.39, 10.41, 46.9], [-0.89, 3.95, 45.64], [-6.63, 1.14, 45.71], [-4.39, 6.46, 45.67], [-9.69, 9.21, 45.76], [-6.93, 4.14, 45.44], [-9.42, 6.27, 45.46], [-3.75, 9.37, 45.52], [-1.5, 1.03, 45.53], [-6.74, 8.98, 45.36], [-3.98, 3.46, 45.43], [-1.28, 6.94, 45.42], [-9.62, 1.36, 45.32], [-8.18, 10.58, 44.36], [-2.64, 5.2, 44.44], [-0.18, 2.5, 44.04], [-10.63, 7.9, 44.04], [-5.08, 7.9, 44.04], [-5.73, 2.5, 44.04], [-2.63, 10.6, 43.7], [-8.18, 5.2, 43.7], [-4.04, 1.44, 42.75], [-6.77, 6.84, 42.75], [-9.59, 3.55, 42.75], [-1.22, 8.95, 42.75], [-3.76, 6.35, 42.63], [-1.5, 4.05, 42.63], [-7.05, 0.95, 42.63], [-9.31, 9.45, 42.63], [-9.75, 6.51, 42.34], [-4.2, 9.29, 42.34], [-6.61, 3.89, 42.34], [-1.06, 1.11, 42.34], [-8.18, 2.5, 41.15], [-8.18, 7.9, 41.15], [-2.63, 7.9, 41.15], [-2.63, 2.5, 41.15], [-10.95, 10.27, 41.15], [-5.41, 5.52, 41.15], [-5.41, 0.12, 41.15], [-10.95, 4.87, 41.15], [-6.61, 9.29, 39.96], [-1.06, 6.51, 39.96], [-9.75, 1.11, 39.96], [-4.2, 3.89, 39.96], [-1.5, 9.45, 39.67], [-3.76, 0.95, 39.67], [-9.31, 4.05, 39.67], [-7.05, 6.35, 39.67], [-1.22, 3.55, 39.55], [-9.59, 8.95, 39.55], [-6.77, 1.44, 39.55], [-4.04, 6.85, 39.55], [-2.63, 5.2, 38.59], [-8.18, 10.6, 38.59], [-5.73, 7.9, 38.26], [-5.08, 2.5, 38.26], [-10.63, 2.5, 38.26], [-0.18, 7.9, 38.26], [-8.18, 5.2, 37.92], [-2.63, 10.6, 37.92], [-9.59, 6.85, 36.97], [-1.22, 1.44, 36.97], [-4.04, 8.95, 36.97], [-6.77, 3.55, 36.97], [-9.31, 0.95, 36.85], [-7.05, 9.45, 36.85], [-1.5, 6.35, 36.85], [-3.76, 4.05, 36.85], [-4.2, 1.11, 36.56], [-9.75, 3.89, 36.56], [-1.06, 9.29, 36.56], [-6.61, 6.51, 36.56], [-2.63, 7.9, 35.37], [-2.63, 2.5, 35.37], [-8.18, 2.5, 35.37], [-8.18, 7.9, 35.37], [-5.41, 4.87, 35.37], [-10.96, 0.12, 35.37], [-10.96, 5.52, 35.37], [-5.41, 10.27, 35.37], [-1.06, 3.89, 34.18], [-6.61, 1.11, 34.18], [-4.2, 6.51, 34.18], [-9.75, 9.29, 34.18], [-7.05, 4.05, 33.89], [-9.31, 6.35, 33.89], [-3.76, 9.45, 33.89], [-1.5, 0.95, 33.89], [-6.77, 8.95, 33.77], [-4.04, 3.55, 33.77], [-1.22, 6.85, 33.77], [-9.59, 1.44, 33.77], [-8.18, 10.6, 32.82], [-2.63, 5.2, 32.82], [-0.12, 2.6, 32.42], [-10.68, 7.89, 32.48], [-5.12, 7.85, 32.43], [-5.68, 2.49, 32.44], [-2.68, 10.65, 32.19], [-8.2, 5.14, 32.1], [-4.04, 1.49, 31.11], [-6.82, 6.8, 31.18], [-9.58, 3.53, 30.98], [-1.23, 9.04, 31.33], [-3.85, 6.25, 31.1], [-1.34, 4.23, 30.9], [-7.07, 0.98, 30.98], [-9.29, 9.38, 31.05], [-9.95, 6.45, 30.76], [-4.15, 9.25, 30.81], [-6.54, 3.86, 30.81], [-1.12, 1.25, 30.85], [-8.09, 2.56, 29.46], [-8.28, 7.73, 29.63], [-2.54, 7.79, 29.67], [-2.62, 2.62, 29.49], [-10.99, 10.48, 29.77], [-5.51, 5.5, 29.37], [-5.34, 0.02, 29.58], [-10.85, 4.91, 29.24], [-6.57, 9.07, 28.36], [-1.19, 6.38, 28.04], [-9.51, 0.95, 28.56], [-4.03, 4.05, 28.2], [-1.23, 9.32, 28.42], [-3.87, 1.16, 28.24], [-7.93, 5.45, 28.67], [-1.15, 3.38, 27.61], [-9.3, 7.94, 27.49], [-6.8, 1.41, 27.86], [-4.21, 7.08, 28.26], [-2.88, 5.6, 26.63], [-8.25, 10.3, 27.27], [-5.1, 2.36, 26.79], [-0.5, 8.3, 26.59], [-2.98, 8.06, 26.07]], "relaxed_positions_A": [[-5.9, 3.06, 7.09], [-0.43, 5.25, 6.59], [-1.14, 0.73, 7.62], [-0.16, 6.6, 7.78], [-3.97, 10.66, 7.91], [-5.82, 8.52, 7.74], [-2.94, 8.47, 8.45], [-4.16, 6.42, 8.65], [-4.36, 3.18, 8.62], [-5.63, 10.43, 8.62], [-1.38, 6.46, 9.09], [-1.45, 3.35, 9.04], [-2.8, 1.23, 9.47], [-11.06, 1.12, 9.92], [-1.69, 9.8, 9.85], [-5.47, 3.11, 10.2], [-4.44, 9.56, 10.3], [-2.78, 5.04, 10.43], [-3.0, 7.53, 10.81], [-5.2, 4.85, 10.83], [-5.54, 7.34, 11.02], [-3.81, 2.7, 11.2], [-2.81, 9.2, 11.54], [-1.14, 2.78, 11.71], [-2.56, 0.45, 12.0], [-5.55, 0.2, 12.14], [-1.17, 8.87, 12.46], [-1.54, 6.05, 12.51], [-2.77, 2.25, 12.74], [-4.01, 9.25, 12.98], [-4.38, 6.42, 13.02], [0.0, 4.16, 13.32], [-3.1, 4.06, 13.39], [-4.32, 1.69, 13.8], [-2.77, 6.06, 13.91], [-1.55, 2.02, 14.25], [-5.55, 7.91, 14.54], [-0.37, 10.45, 14.61], [-2.41, 7.69, 14.74], [-2.77, 10.23, 14.82], [-1.23, 5.33, 15.1], [0.0, 1.28, 15.44], [-4.0, 5.66, 15.55], [-5.23, 3.28, 15.96], [-2.77, 3.18, 16.03], [-3.95, 0.92, 16.33], [-4.31, 8.9, 16.38], [-5.55, 5.1, 16.61], [-1.24, 1.3, 16.84], [-1.6, 9.27, 16.89], [-2.77, 7.01, 17.19], [-0.32, 6.92, 17.26], [-1.55, 4.54, 17.67], [-5.55, 8.91, 17.78], [-4.32, 4.87, 18.12], [-2.77, 10.76, 18.41], [-3.14, 2.5, 18.48], [-5.18, 10.54, 18.61], [-5.55, 2.28, 18.69], [-4.0, 8.18, 18.97], [-2.77, 4.13, 19.31], [-1.23, 8.51, 19.42], [-2.45, 6.13, 19.83], [-5.55, 6.04, 19.9], [-1.17, 3.77, 20.2], [-1.54, 0.95, 20.25], [-2.77, 7.95, 20.48], [-4.01, 4.22, 20.72], [-4.33, 1.37, 20.7], [-0.04, 9.92, 21.07], [-3.03, 9.77, 21.14], [-4.3, 7.28, 21.58], [-2.78, 1.02, 21.65], [-1.63, 7.59, 21.98], [-5.5, 2.79, 22.31], [-0.43, 5.34, 22.4], [-2.56, 2.72, 22.59], [-2.78, 5.25, 22.55], [-1.2, 0.53, 22.92], [-0.02, 6.96, 23.29], [-4.04, 0.57, 23.15], [-5.08, 8.97, 23.64], [-2.7, 8.81, 23.85], [-4.16, 6.42, 24.2], [-4.39, 3.79, 24.84], [-5.61, 0.08, 24.35], [-1.27, 6.82, 24.59], [-1.7, 3.78, 25.67], [-2.57, 1.59, 24.79], [0.06, 1.63, 25.45], [-1.48, 10.23, 25.29], [-5.65, 5.12, 24.83], [-4.39, 0.23, 25.73], [-5.67, 5.73, 26.55], [-8.42, 5.91, 26.48], [-0.35, 3.06, 7.09], [-5.98, 5.25, 6.59], [-6.68, 0.73, 7.62], [-5.71, 6.6, 7.78], [-9.52, 10.66, 7.91], [-0.27, 8.52, 7.74], [-8.49, 8.47, 8.45], [-9.71, 6.42, 8.65], [-9.9, 3.18, 8.62], [-0.08, 10.43, 8.62], [-6.93, 6.46, 9.09], [-7.0, 3.35, 9.04], [-8.35, 1.23, 9.47], [-5.51, 1.12, 9.92], [-7.24, 9.8, 9.85], [-11.02, 3.11, 10.2], [-9.99, 9.56, 10.3], [-8.33, 5.04, 10.43], [-8.55, 7.53, 10.81], [-10.75, 4.85, 10.83], [-11.09, 7.34, 11.02], [-9.35, 2.7, 11.2], [-8.36, 9.2, 11.54], [-6.69, 2.78, 11.71], [-8.11, 0.45, 12.0], [-0.0, 0.2, 12.14], [-6.72, 8.87, 12.46], [-7.09, 6.05, 12.51], [-8.32, 2.25, 12.74], [-9.56, 9.25, 12.98], [-9.93, 6.42, 13.02], [-5.55, 4.16, 13.32], [-8.64, 4.06, 13.39], [-9.87, 1.69, 13.8], [-8.32, 6.06, 13.91], [-7.1, 2.02, 14.25], [-11.1, 7.91, 14.54], [-5.92, 10.45, 14.61], [-7.96, 7.69, 14.74], [-8.32, 10.23, 14.82], [-6.78, 5.33, 15.1], [-5.55, 1.28, 15.44], [-9.55, 5.66, 15.55], [-10.78, 3.28, 15.96], [-8.32, 3.18, 16.03], [-9.5, 0.92, 16.33], [-9.86, 8.9, 16.38], [-11.1, 5.1, 16.61], [-6.79, 1.3, 16.84], [-7.15, 9.27, 16.89], [-8.32, 7.01, 17.19], [-5.87, 6.92, 17.26], [-7.1, 4.54, 17.67], [-11.1, 8.91, 17.78], [-9.87, 4.87, 18.12], [-8.32, 10.76, 18.41], [-8.69, 2.5, 18.48], [-10.73, 10.54, 18.61], [-11.1, 2.28, 18.69], [-9.55, 8.18, 18.97], [-8.32, 4.13, 19.31], [-6.78, 8.51, 19.42], [-8.0, 6.13, 19.83], [-11.1, 6.04, 19.9], [-6.72, 3.77, 20.2], [-7.09, 0.95, 20.25], [-8.32, 7.95, 20.48], [-9.56, 4.15, 20.7], [-9.91, 1.29, 20.77], [-5.51, 9.91, 21.02], [-8.7, 9.71, 21.13], [-9.76, 7.25, 21.6], [-8.29, 0.95, 21.68], [-7.01, 7.69, 21.95], [0.01, 2.83, 22.25], [-5.92, 5.22, 22.74], [-7.86, 2.57, 22.45], [-8.42, 5.16, 22.64], [-6.86, 10.8, 22.73], [-5.58, 7.25, 23.14], [-9.5, 0.56, 23.34], [-10.97, 8.99, 23.37], [-8.4, 8.95, 23.68], [-9.56, 6.75, 24.27], [-9.81, 3.75, 23.86], [-11.0, 10.68, 24.43], [-6.76, 7.08, 24.59], [-7.33, 4.34, 24.91], [-8.48, 2.25, 24.88], [-6.16, 1.81, 24.53], [-6.96, 9.98, 25.35], [-0.27, 3.12, 26.56], [-9.88, 9.8, 25.59], [-9.95, 4.15, 27.04], [-5.22, 8.35, 26.54], [-9.21, 3.65, 51.01], [-6.05, 8.15, 49.78], [-10.35, 2.18, 49.9], [-8.31, 5.01, 49.54], [-2.68, 10.57, 49.34], [-9.57, 6.67, 48.44], [-1.2, 1.4, 48.75], [-4.24, 8.85, 48.79], [-6.9, 3.62, 48.37], [-9.37, 0.94, 48.33], [-7.05, 9.31, 48.37], [-2.68, 5.16, 47.59], [-3.96, 1.01, 48.03], [-9.92, 3.78, 48.22], [-1.45, 9.28, 48.06], [-6.46, 6.5, 48.45], [-2.89, 7.62, 47.06], [-2.47, 2.64, 47.06], [-8.28, 2.5, 46.89], [-8.22, 7.73, 46.9], [-5.32, 4.74, 47.09], [-11.0, 10.75, 46.96], [-11.14, 5.51, 47.09], [-5.45, 10.36, 46.9], [-0.95, 3.89, 45.65], [-6.69, 1.08, 45.72], [-4.45, 6.41, 45.68], [-9.75, 9.16, 45.76], [-6.98, 4.08, 45.45], [-9.48, 6.22, 45.47], [-3.81, 9.32, 45.53], [-1.56, 0.98, 45.53], [-6.8, 8.93, 45.37], [-4.04, 3.41, 45.43], [-1.34, 6.89, 45.42], [-9.67, 1.31, 45.33], [-8.23, 10.53, 44.37], [-2.69, 5.15, 44.45], [-0.24, 2.45, 44.04], [-10.69, 7.85, 44.04], [-5.14, 7.85, 44.04], [-5.79, 2.45, 44.04], [-2.69, 10.55, 43.71], [-8.24, 5.15, 43.71], [-4.1, 1.39, 42.76], [-6.82, 6.79, 42.76], [-9.65, 3.5, 42.76], [-1.27, 8.9, 42.76], [-3.81, 6.3, 42.64], [-1.56, 3.99, 42.64], [-7.11, 0.9, 42.64], [-9.36, 9.39, 42.64], [-9.81, 6.46, 42.35], [-4.26, 9.23, 42.35], [-6.67, 3.83, 42.35], [-1.12, 1.06, 42.35], [-8.24, 2.45, 41.15], [-8.24, 7.85, 41.15], [-2.69, 7.85, 41.15], [-2.69, 2.45, 41.15], [-11.01, 10.22, 41.16], [-5.46, 5.47, 41.15], [-5.46, 0.07, 41.15], [-11.01, 4.82, 41.15], [-6.67, 9.23, 39.96], [-1.12, 6.46, 39.96], [-9.81, 1.06, 39.96], [-4.26, 3.83, 39.96], [-1.56, 9.39, 39.67], [-3.81, 0.9, 39.67], [-9.36, 3.99, 39.67], [-7.11, 6.3, 39.67], [-1.27, 3.5, 39.55], [-9.65, 8.9, 39.55], [-6.82, 1.39, 39.55], [-4.1, 6.79, 39.55], [-2.69, 5.15, 38.6], [-8.24, 10.55, 38.6], [-5.79, 7.85, 38.26], [-5.14, 2.45, 38.26], [-10.69, 2.45, 38.26], [-0.24, 7.85, 38.26], [-8.24, 5.15, 37.93], [-2.69, 10.55, 37.93], [-9.65, 6.79, 36.98], [-1.27, 1.39, 36.98], [-4.1, 8.9, 36.98], [-6.82, 3.5, 36.98], [-9.36, 0.9, 36.86], [-7.11, 9.39, 36.86], [-1.56, 6.3, 36.86], [-3.81, 3.99, 36.86], [-4.26, 1.06, 36.57], [-9.81, 3.83, 36.57], [-1.12, 9.23, 36.57], [-6.67, 6.46, 36.57], [-2.69, 7.85, 35.38], [-2.69, 2.45, 35.38], [-8.24, 2.45, 35.38], [-8.24, 7.85, 35.38], [-5.46, 4.82, 35.38], [-11.01, 0.07, 35.38], [-11.01, 5.47, 35.38], [-5.46, 10.22, 35.38], [-1.12, 3.83, 34.18], [-6.67, 1.06, 34.18], [-4.26, 6.46, 34.18], [-9.81, 9.23, 34.18], [-7.11, 3.99, 33.89], [-9.36, 6.3, 33.89], [-3.81, 9.39, 33.89], [-1.56, 0.9, 33.89], [-6.82, 8.9, 33.77], [-4.1, 3.5, 33.78], [-1.27, 6.79, 33.77], [-9.65, 1.39, 33.77], [-8.24, 10.55, 32.82], [-2.69, 5.15, 32.82], [-0.2, 2.53, 32.47], [-10.7, 7.83, 32.53], [-5.15, 7.79, 32.48], [-5.77, 2.46, 32.5], [-2.71, 10.57, 32.22], [-8.23, 5.12, 32.07], [-4.12, 1.38, 31.25], [-6.86, 6.8, 31.19], [-9.63, 3.49, 30.97], [-1.29, 8.94, 31.36], [-3.9, 6.18, 31.09], [-1.47, 4.17, 30.98], [-7.12, 0.93, 31.01], [-9.38, 9.34, 31.11], [-9.97, 6.41, 30.81], [-4.19, 9.17, 30.86], [-6.55, 3.81, 30.8], [-1.23, 1.2, 30.92], [-8.12, 2.49, 29.5], [-8.36, 7.75, 29.66], [-2.57, 7.71, 29.71], [-2.81, 2.57, 29.63], [-11.12, 10.42, 29.86], [-5.54, 5.51, 29.4], [-5.42, -0.1, 29.76], [-10.96, 4.85, 29.39], [-6.71, 9.17, 28.41], [-1.3, 6.29, 28.09], [-9.42, 0.71, 28.83], [-4.06, 4.05, 28.19], [-1.3, 9.28, 28.45], [-4.2, 1.16, 28.38], [-7.89, 5.53, 28.69], [-0.91, 2.8, 28.2], [-9.37, 7.92, 27.53], [-7.35, 1.84, 27.3], [-4.32, 7.21, 28.32], [-3.02, 5.63, 26.6], [-8.34, 10.32, 27.25], [-5.23, 2.38, 26.78], [-0.56, 8.25, 26.64], [-3.04, 8.06, 26.07]], "largest_force_eV_per_A": 0.046}, "notes_on_the_results": {"warnings": ["La₄Ti₃O₁₂'s bare levels, and so the dipole, are those of its partly filled plane, and may be far from a real surface's. So may the line-up, where the crystals hardly bond.", "Alone, the slab of Pr₂O₃ has states deep in its gap, as a face that isn't fully reconstructed does. Its bare levels, the dipole and the work may therefore be far from a real surface's, and so may the line-up where the crystals hardly bond.", "The joined cell has rearranged, moving an atom of La in La₄Ti₃O₁₂ by 3.4 Å and an atom of O in Pr₂O₃ by 2.4 Å, and another search could end elsewhere.", "Alone, the slab of La₄Ti₃O₁₂ has rearranged, moving an atom of La by 3.5 Å, much as in the joined cell. Its bare levels are that slab's, and the work is measured against it.", "Alone, the slab of Pr₂O₃ has rearranged, moving an atom of O by 1.9 Å. Its bare levels are that slab's, and the work is measured against it."]}, "run_times": ["structure search with the learned potential PET-MAD and D3 (350 atoms): 3,274 s on 16 vCPUs (AMD EPYC).", "r²SCAN+rVV10 potentials and edges of a bulk crystal in our DFT code, 2 runs (19 to 40 atoms): 8 to 12 s each on 16 vCPUs (AMD EPYC).", "HSE06 band edges of a bulk crystal in our DFT code (19 atoms): 15 s on 60 vCPUs (AMD EPYC).", "HSE06 band edges of a bulk crystal in our DFT code (40 atoms): 119 s on 60 vCPUs (AMD EPYC).", "r²SCAN+rVV10 relaxation of a slab in our DFT code, 9 runs (160 to 350 atoms): 216 to 4,027 s each on 16 vCPUs (AMD EPYC, Intel Xeon).", "r²SCAN+rVV10 single point of a slab in our DFT code, 7 runs (160 to 350 atoms): 109 to 1,396 s each on 16 vCPUs (AMD EPYC, Intel Xeon)."]}